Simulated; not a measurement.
{"property": "energy of slip along a plane", "host": "BN", "host_structure": "zinc-blende", "slip": "slip by 1/2[1 -1 0] on (1 1 1), in the glide set", "series": ["The slip by 1/2[1 -1 0] on (1 1 1), in the glide set in zinc-blende crystals", "Slip in zinc-blende BN"], "definition": "It's the generalised stacking-fault energy: the excess over the perfect crystal, for each unit of area, as the crystal above a plane slips on that below. Its highest value is the unstable fault energy, and isn't a dislocation's Peierls barrier. On the straight path the atoms and the cell relax only along the normal. Its second half mirrors its first. On the free path they also relax sideways, at right angles to the vector. No atom relaxes along the vector, and the plane keeps its smallest cell, so a lower route may exist.", "method": "r²SCAN, with plane waves and PAW, in a leaning periodic cell of 22 atoms with no vacuum, and one slip plane in its 23 Å. The learned potential PET-MAD mapped 99 shifts, up to 0.9 Å to either side of the straight path. Its lowest route gave the free path's starts. The plane waves faded out smoothly about a cutoff of 510 eV, with Gaussian smearing of 0.05 eV, and energies are taken to zero width. It was relaxed on 11×11×1 k-points, and its energy is on 18×18×1. The DFT code's search for lower electronic states ran on each final structure, and included magnetic ones. HSE06, PBEsol and LDA repeated the highest points as single points on r²SCAN's structures, at 480, 480 and 480 eV. The structures were scaled by 0.999 for PBEsol and 0.992 for LDA, which brings the pure host to that functional's own volume. HSE06 took the coarser mesh, and its energies add r²SCAN's change from that to the finer one. There is no spin–orbit coupling, and no vibration or temperature. Neighbours are listed out to 1.91 Å, or to 1.22 times the nearest one's distance if that is more.", "known_errors": "The energy of slip hasn't been checked against measurements. Cells half as long again moved six curves' tops by 0.3% on average. A search on a wider grid, with about four times the points, found no lower unbroken path for any of 20 curves drawn at random.", "doubts": ["Some of these results are doubtful; see the notes after them."], "geometry_r2SCAN": {"vector_in_the_printed_cells_ang": [1.276, -2.21, 0.0], "its_length_ang": 2.552, "gap_between_the_atomic_planes_ang": 0.521}, "straight_path": {"highest_energy_mJ_per_m2": {"r2SCAN": 11905, "HSE06": 12283, "PBEsol": 11770, "LDA": 12253}, "agreement": "The methods agree on the sign. They span 513, or 4% of their mean size.", "its_share_of_the_vector": 0.5, "steepest_slope_r2SCAN_GPa": 159.62, "curve_r2SCAN": {"share_of_the_vector": [0.1, 0.2, 0.3, 0.4, 0.5], "energy_mJ_per_m2": [1805, 5693, 9033, 11152, 11905], "restoring_stress_GPa": [130.55, 153.28, 106.84, 57.86, 0.0], "expansion_along_the_normal_ang": [0.03, 0.11, 0.22, 0.29, 0.32], "gap_on_the_mesh_eV": [3.68, 2.24, 1.61, 1.17, 1.06], "shortest_distance_across_the_plane_ang": ["N–B 1.39", "N–B 1.29", "N–B 1.25", "N–B 1.24", "N–B 1.24"]}, "at_the_highest_point_r2SCAN": {"on_the_coarser_mesh_mJ_per_m2": 11905, "nearest_inequivalent_atoms": [{"element": "N", "height_ang": -2.52, "neighbours_ang": "1 B at 1.547, 3 B at 1.568", "bader_charge_e": -2.24}, {"element": "B", "height_ang": -1.98, "neighbours_ang": "1 N at 1.488, 3 N at 1.568", "bader_charge_e": 2.29}, {"element": "N", "height_ang": -0.5, "neighbours_ang": "1 B at 1.237, 1 B at 1.488", "bader_charge_e": -2.08}, {"element": "B", "height_ang": 0.5, "neighbours_ang": "1 N at 1.237, 1 N at 1.504", "bader_charge_e": 2.08}, {"element": "N", "height_ang": 2.0, "neighbours_ang": "1 B at 1.504, 3 B at 1.566", "bader_charge_e": -2.32}, {"element": "B", "height_ang": 2.53, "neighbours_ang": "1 N at 1.548, 3 N at 1.566", "bader_charge_e": 2.27}], "cell_ang": [[2.552, 0.0, 0.0], [1.276, 2.21, 0.0], [0.638, 0.368, 23.241]], "atoms_ang": ["B 1.276 0.737 0.474", "N 1.276 0.737 2.022", "B 2.552 1.474 2.555", "N 2.552 1.474 4.103", "B 3.829 2.210 4.636", "N 3.829 2.210 6.183", "B 1.276 0.737 6.717", "N 1.276 0.737 8.263", "B 2.552 1.474 8.798", "N 2.552 1.474 10.285", "B 1.914 1.105 11.279", "N 1.914 1.105 12.783", "B 3.191 1.842 13.311", "N 3.191 1.842 14.859", "B 0.638 0.368 15.393", "N 0.638 0.368 16.940", "B 1.914 1.105 17.473", "N 1.914 1.105 19.021", "B 3.191 1.842 19.554", "N 3.191 1.842 21.102", "B 0.638 0.368 21.635", "N 0.638 0.368 23.182"]}}, "free_path": {"highest_energy_mJ_per_m2": {"r2SCAN": 3566, "HSE06": 3694, "PBEsol": 3596, "LDA": 3774}, "agreement": "The methods agree on the sign. They span 208, or 6% of their mean size.", "its_share_of_the_vector": 0.75, "curve_r2SCAN": {"share_of_the_vector": [0.1, 0.2, 0.3, 0.4, 0.5, 0.6, 0.7, 0.75, 0.8, 0.9], "energy_mJ_per_m2": [1528, 3313, 3356, 1673, 208, 1673, 3356, 3566, 3313, 1528], "restoring_stress_GPa": [91.64, 37.92, -34.43, -87.46, 0.0, 87.46, 34.43, -1.65, -37.91, -91.64], "expansion_along_the_normal_ang": [0.02, 0.06, 0.07, 0.05, 0.04, 0.05, 0.07, 0.06, 0.06, 0.02], "move_to_the_side_ang": [-0.08, -0.27, -0.48, -0.66, -0.74, -0.66, -0.48, -0.38, -0.27, -0.08], "gap_on_the_mesh_eV": [3.67, 2.72, 2.88, 3.79, 5.13, 3.79, 2.88, 2.65, 2.72, 3.67], "shortest_distance_across_the_plane_ang": ["N–B 1.43", "N–B 1.42", "N–B 1.42", "N–B 1.44", "N–B 1.57", "N–B 1.44", "N–B 1.42", "N–B 1.43", "N–B 1.42", "N–B 1.43"]}, "at_the_highest_point_r2SCAN": {"on_the_coarser_mesh_mJ_per_m2": 3566, "nearest_inequivalent_atoms": [{"element": "N", "height_ang": -2.39, "neighbours_ang": "1 B at 1.556, 1 B at 1.562, 2 B at 1.567", "bader_charge_e": -2.26}, {"element": "B", "height_ang": -1.86, "neighbours_ang": "1 N at 1.540, 1 N at 1.562, 2 N at 1.567", "bader_charge_e": 2.27}, {"element": "N", "height_ang": -0.32, "neighbours_ang": "2 B at 1.430, 1 B at 1.540", "bader_charge_e": -2.29}, {"element": "B", "height_ang": 0.32, "neighbours_ang": "2 N at 1.430, 1 N at 1.535", "bader_charge_e": 2.3}, {"element": "N", "height_ang": 1.86, "neighbours_ang": "1 B at 1.535, 1 B at 1.561, 2 B at 1.566", "bader_charge_e": -2.29}, {"element": "B", "height_ang": 2.38, "neighbours_ang": "1 N at 1.556, 1 N at 1.561, 2 N at 1.566", "bader_charge_e": 2.27}], "cell_ang": [[2.552, 0.0, 0.0], [1.276, 2.21, 0.0], [0.632, -0.372, 22.99]], "atoms_ang": ["B 1.276 0.737 0.296", "N 1.276 0.737 1.853", "B 2.553 1.474 2.379", "N 2.553 1.474 3.935", "B 2.553 0.000 4.461", "N 2.553 0.000 6.017", "B 1.276 0.737 6.544", "N 1.276 0.736 8.099", "B 2.549 1.471 8.628", "N 2.545 1.469 10.168", "B 1.907 0.364 10.814", "N 1.909 0.365 12.349", "B 3.182 1.100 12.874", "N 3.184 1.102 14.430", "B 1.908 1.838 14.957", "N 1.908 1.838 16.513", "B 1.908 0.365 17.039", "N 1.908 0.365 18.595", "B 3.184 1.102 19.122", "N 3.184 1.102 20.678", "B 1.908 1.838 21.204", "N 1.908 1.838 22.760"]}}, "perfect_crystal_r2SCAN": {"space_group": "F-43m (216)", "unstrained_cell_to_which_the_indices_refer": {"a_ang": 3.61, "b_ang": 3.61, "c_ang": 3.61, "alpha": 90.0, "beta": 90.0, "gamma": 90.0}, "bulk_modulus_at_fixed_shape_and_sites_GPa": 391, "unstrained_gap_eV": 5.0, "atoms": [{"element": "B", "neighbours_ang": "4 N at 1.563", "bader_charge_e": 2.26}, {"element": "N", "neighbours_ang": "4 B at 1.563", "bader_charge_e": -2.26}]}, "notes_on_the_results": {"doubts": ["The free path has a cusp or a jump between two of its points, so its true top may lie between them."]}, "run_times": ["r²SCAN relaxation of the perfect crystal, in the DFT code (2 atoms): 6 s on 8 vCPUs (AMD EPYC).", "a search of paths of slip on the learned potential PET-MAD (12 atoms): 30 s on 16 vCPUs (AMD EPYC).", "r²SCAN single points of the perfect crystal, in the DFT code (22 atoms): 45 s on 8 vCPUs (AMD EPYC).", "r²SCAN relaxations and single points along a slip, in the DFT code, 4 runs (22 atoms): 92 to 396 s each on 16 vCPUs (AMD EPYC, AMD EPYC 9755, Intel Xeon).", "HSE06 single points on r²SCAN's structures, in the DFT code (22 atoms): 246 s on 16 vCPUs (AMD EPYC).", "PBEsol search for the perfect crystal's volume, in the DFT code (2 atoms): 4 s on 8 vCPUs (AMD EPYC).", "PBEsol single points on r²SCAN's structures, in the DFT code (22 atoms): 74 s on 16 vCPUs (Intel Xeon).", "LDA search for the perfect crystal's volume, in the DFT code (2 atoms): 3 s on 8 vCPUs (AMD EPYC).", "LDA single points on r²SCAN's structures, in the DFT code (22 atoms): 48 s on 16 vCPUs (Intel Xeon)."]}